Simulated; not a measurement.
{"series": "On oxides, Zn(CH₃)₂ converts the oxide: a metal atom leaves with CH₃ ligands, and the rest of the reagent stays", "what_changes": "the surface", "about": "These values are gathered from the members' own records, and the series may have further members that aren't given here. A pair of members is compared in the methods that have both. The methods disagree on it if two put it in opposite orders, each by more than any stated margin, and it's otherwise too close to tell if one is within that margin. Signs are counted likewise. A percentage is null where the mean size is within the margin. Agreement between methods doesn't show that they're right.", "quantities": [{"quantity": "the energy of the conversion, in eV", "methods_and_checks": ["A model of a step in thermal atomic layer etching. Materials and reagents are varied systematically, so this pair needn't be a known or workable etch. Each value is the energy of its equation's right side less the left, so a large positive one is a very unfavourable step. What isn't in square brackets is a gas. Each gas is the one written molecule, though some would condense or form dimers, as those of Al and Ga do strongly. A conversion counts from the free reagent and the bare surface, so it includes the binding of all that stays. The merely adsorbed reagent may lie far lower, so a negative value doesn't show that the oxide is etched. Plane-wave PAW DFT, with no zero-point terms. Learned potentials proposed the structures, r²SCAN+rVV10 converged them, and any other method is a single point on those. RPBE has no dispersion term, so can put a state that dispersion binds, as it does a large adsorbed molecule, far too high. This sort of step hasn't been checked against measurements on surfaces. With two or more ligands on the atom, one search alone can miss a far lower form. "], "members": [{"member": "amorphous SiO₂ with 1.4 free OH per nm²", "note": "[surface] + 2 Zn(CH₃)₂ → [converted surface] + Si(CH₃)₄. The reacting Si is in a strained three-membered ring, so it's probably more reactive than most of a silica surface. The whole face can rebuild to a lower form. Its own record lists a doubt.", "r²SCAN+rVV10": -0.33, "HSE06-D3(BJ)": -0.31, "rev-vdW-DF2": 0.13, "RPBE": 0.95, "ωB97M-V": -0.24}, {"member": "bare MgO(100)", "note": "[surface] + Zn(CH₃)₂ → [converted surface] + Mg(CH₃)₂.", "r²SCAN+rVV10": 2.96, "HSE06-D3(BJ)": 3.02, "rev-vdW-DF2": 2.98, "RPBE": 3.02, "ωB97M-V": 2.9}, {"member": "bare MnO(100)", "note": "[surface] + Zn(CH₃)₂ → [converted surface] + Mn(CH₃)₂. HSE06-D3(BJ) is less sure here.", "r²SCAN+rVV10": 2.16, "HSE06-D3(BJ)": 2.18, "rev-vdW-DF2": 2.32, "RPBE": 2.13, "ωB97M-V": 2.23}, {"member": "bare anatase TiO₂(101)", "note": "[surface] + 2 Zn(CH₃)₂ → [converted surface] + Ti(CH₃)₄.", "r²SCAN+rVV10": 3.24, "HSE06-D3(BJ)": 3.29, "rev-vdW-DF2": 3.95, "RPBE": 4.57, "ωB97M-V": 3.24}, {"member": "bare bixbyite In₂O₃(111)", "note": "[surface] + 2 Zn(CH₃)₂ → [converted surface, 1 CH₃] + In(CH₃)₃. By a learned potential, the surface with 2 Zn in place of its In atom, and 1 CH₃ adsorbed is metastable by about 0.9 eV.", "r²SCAN+rVV10": -0.44, "HSE06-D3(BJ)": -0.51, "rev-vdW-DF2": -0.25, "RPBE": 0.18, "ωB97M-V": -0.42}, {"member": "bare bixbyite Y₂O₃(111)", "note": "[surface] + 2 Zn(CH₃)₂ → [converted surface, 1 CH₃] + Y(CH₃)₃.", "r²SCAN+rVV10": 4.68, "HSE06-D3(BJ)": 4.73, "rev-vdW-DF2": 5.03, "RPBE": 5.22, "ωB97M-V": 4.89}, {"member": "bare monoclinic HfO₂(-111)", "note": "[surface] + 2 Zn(CH₃)₂ → [converted surface] + Hf(CH₃)₄.", "r²SCAN+rVV10": 4.65, "HSE06-D3(BJ)": 4.73, "rev-vdW-DF2": 5.06, "RPBE": 5.39, "ωB97M-V": 5.0}, {"member": "bare monoclinic ZrO₂(-111)", "note": "[surface] + 2 Zn(CH₃)₂ → [converted surface] + Zr(CH₃)₄.", "r²SCAN+rVV10": 4.7, "HSE06-D3(BJ)": 4.77, "rev-vdW-DF2": 5.15, "RPBE": 5.43, "ωB97M-V": 5.04}, {"member": "bare rutile SnO₂(110)", "note": "[surface] + 2 Zn(CH₃)₂ → [converted surface] + Sn(CH₃)₄. Its own record lists a doubt.", "r²SCAN+rVV10": -1.96, "HSE06-D3(BJ)": -2.08, "rev-vdW-DF2": -1.28, "RPBE": -0.43, "ωB97M-V": -1.97}, {"member": "bare rutile TiO₂(110)", "note": "[surface] + 2 Zn(CH₃)₂ → [converted surface] + Ti(CH₃)₄. Its own record lists a doubt.", "r²SCAN+rVV10": 3.1, "HSE06-D3(BJ)": 3.19, "rev-vdW-DF2": 3.92, "RPBE": 4.81, "ωB97M-V": 3.27}, {"member": "bare α-Al₂O₃(0001)", "note": "[surface] + 2 Zn(CH₃)₂ → [converted surface, 1 CH₃] + Al(CH₃)₃.", "r²SCAN+rVV10": 1.07, "HSE06-D3(BJ)": 0.93, "rev-vdW-DF2": 1.52, "RPBE": 2.16, "ωB97M-V": 1.17}, {"member": "bare β-Ga₂O₃(010)", "note": "[surface] + 2 Zn(CH₃)₂ → [converted surface, 1 CH₃] + Ga(CH₃)₃. In the converted surface, 1 of the surface's own O has changed site. That state's energy includes this, on which the methods can differ much. The whole face can rebuild to a lower form.", "r²SCAN+rVV10": -2.77, "HSE06-D3(BJ)": -2.87, "rev-vdW-DF2": -2.18, "RPBE": -1.56, "ωB97M-V": -2.73}], "agreement": {"margin": 0.03, "all methods but RPBE": {"on_each_member's_sign": {"agree": 11, "disagree": 1}, "on_each_pair's_order": {"agree": 63, "disagree": 0, "too_close_to_tell": 3}}, "all methods": {"on_each_member's_sign": {"agree": 10, "disagree": 2}, "on_each_pair's_order": {"agree": 62, "disagree": 1, "too_close_to_tell": 3}}, "HSE06-D3(BJ) against r²SCAN+rVV10": {"on_each_member's_sign": {"agree": 12, "disagree": 0}, "on_each_pair's_order": {"agree": 64, "disagree": 0, "too_close_to_tell": 2}, "mean_difference": 0.000833, "mean_absolute_difference_as_percent_of_the_mean_size": 2.7, "mean_absolute_difference_in_changes_between_members_as_percent_of_their_mean_size": 3.1}, "rev-vdW-DF2 against r²SCAN+rVV10": {"on_each_member's_sign": {"agree": 11, "disagree": 1}, "on_each_pair's_order": {"agree": 63, "disagree": 0, "too_close_to_tell": 3}, "mean_difference": 0.441, "mean_absolute_difference_as_percent_of_the_mean_size": 16.5, "mean_absolute_difference_in_changes_between_members_as_percent_of_their_mean_size": 9.2}, "ωB97M-V against r²SCAN+rVV10": {"on_each_member's_sign": {"agree": 12, "disagree": 0}, "on_each_pair's_order": {"agree": 63, "disagree": 0, "too_close_to_tell": 3}, "mean_difference": 0.11, "mean_absolute_difference_as_percent_of_the_mean_size": 4.6, "mean_absolute_difference_in_changes_between_members_as_percent_of_their_mean_size": 5.0}, "RPBE against r²SCAN+rVV10": {"on_each_member's_sign": {"agree": 10, "disagree": 2}, "on_each_pair's_order": {"agree": 62, "disagree": 1, "too_close_to_tell": 3}, "mean_difference": 0.901, "mean_absolute_difference_as_percent_of_the_mean_size": 33.9, "mean_absolute_difference_in_changes_between_members_as_percent_of_their_mean_size": 21.3}}}]}